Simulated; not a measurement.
{"material": "amorphous Ge₃₇Ga₁₅Sb₆S₄₂", "family": "chalcogenide glasses", "design": {"Ge": 37, "As": 0, "Sb": 6, "Si": 0, "Ga": 15, "chalcogens": {"S": 100}}, "nominal_atomic_percent": {"Ge": 37, "Ga": 15, "Sb": 6, "S": 42.0}, "method": "One small cell of this glass, which a learned potential quenched from the melt. r²SCAN-D3 in the DFT code relaxed the atoms without spin, in a cell whose volume the potential had set, and HSE06 was run on the result. A gap lies between a cell's highest filled and lowest empty levels at Γ. The gap without tail states leaves about four orbitals per hundred atoms out of each band. The formation energy is from the elements' crystals, with no correction. The quench is many orders of magnitude faster than any real melt's, and the glass has no hydrogen or pores, so a deposited film may be denser or lighter. This composition may crystallise or unmix when it is really melted. In tests r²SCAN-D3 lowered the potential's resting cells by 20 to 75 meV/atom, so the potential's structures are approximate.", "check_against_measurements": "None of these values has been checked against measurements.", "atoms_in_the_cell": {"Ga": 12, "Ge": 29, "S": 33, "Sb": 4}, "shows_crystalline_order": false, "formation_energy_ev_per_atom": -0.262, "r2scan_gap_ev": 0.791, "r2scan_gap_without_tail_states_ev": 1.612, "hse06_gap_ev": 1.092, "hse06_gap_without_tail_states_ev": 2.032, "relaxation": {"converged": true, "steps": 15, "energy_change_ev": -1.747, "largest_force_left_ev_per_angstrom": 0.03}, "structure_from_the_learned_potential": {"cubic_cell_side_angstrom": 12.368, "positions_angstrom": {"Ga": [[6.17, 2.808, 1.68], [2.066, 3.571, 7.375], [6.216, 6.153, 7.934], [3.919, 11.631, 8.462], [11.609, 8.474, 10.666], [0.812, 10.649, 4.372], [2.623, 10.263, 11.59], [11.469, 10.478, 6.771], [5.507, 2.472, 7.369], [4.748, 8.439, 5.626], [5.102, 4.367, 5.048], [9.313, 6.166, 0.785]], "Ge": [[4.198, 9.399, 3.441], [7.848, 10.433, 6.585], [6.572, 11.481, 0.695], [8.286, 5.035, 6.873], [8.136, 12.181, 4.336], [2.659, 6.605, 0.399], [1.344, 11.787, 0.706], [5.994, 9.042, 0.339], [11.659, 3.905, 4.551], [0.535, 5.527, 11.999], [11.694, 0.988, 9.904], [10.063, 12.196, 11.327], [0.107, 5.297, 9.526], [0.062, 3.36, 0.837], [8.359, 8.183, 9.904], [5.258, 0.615, 2.23], [3.444, 4.491, 1.462], [12.13, 7.606, 4.411], [0.321, 11.464, 8.634], [11.311, 3.194, 8.71], [8.32, 2.682, 0.534], [5.166, 8.153, 9.202], [10.421, 2.159, 1.706], [2.778, 0.561, 2.356], [10.087, 5.866, 5.111], [2.384, 7.911, 2.522], [8.206, 8.442, 3.371], [4.005, 8.238, 11.474], [3.773, 4.589, 10.272]], "S": [[5.332, 4.708, 2.813], [5.838, 0.01, 4.329], [9.138, 3.488, 8.337], [4.527, 6.196, 6.263], [10.034, 2.428, 3.917], [2.808, 2.665, 9.35], [0.812, 8.959, 6.044], [4.554, 3.209, 12.304], [3.908, 9.334, 7.664], [9.707, 9.144, 6.953], [11.417, 7.193, 0.316], [8.984, 4.453, 11.732], [2.013, 0.036, 7.532], [5.774, 4.084, 9.068], [3.656, 2.765, 5.907], [7.052, 8.434, 5.604], [9.915, 9.988, 10.642], [3.981, 11.836, 10.707], [5.859, 0.356, 7.943], [11.147, 6.999, 8.982], [7.764, 7.686, 12.183], [1.837, 5.722, 8.103], [5.953, 8.155, 2.445], [6.725, 9.782, 9.517], [7.04, 3.362, 5.749], [1.112, 9.627, 9.889], [8.81, 6.026, 3.092], [8.312, 11.106, 2.178], [2.729, 11.784, 4.326], [11.44, 11.886, 5.017], [0.459, 9.244, 2.578], [1.663, 6.343, 3.992], [12.352, 2.829, 6.643]], "Sb": [[1.28, 1.639, 11.533], [1.683, 3.013, 2.911], [11.061, 11.939, 1.414], [7.594, 0.765, 11.145]]}}, "structure_relaxed_by_dft": {"cubic_cell_side_angstrom": 12.368, "positions_angstrom": {"Ga": [[6.162, 2.783, 1.58], [2.103, 3.7, 7.234], [6.287, 6.293, 7.811], [3.994, 11.651, 8.487], [11.611, 8.426, 10.487], [0.709, 10.559, 4.432], [2.61, 10.328, 11.551], [11.417, 10.332, 6.805], [4.942, 2.454, 7.67], [4.591, 8.783, 5.589], [5.261, 4.624, 4.97], [9.348, 6.156, 0.734]], "Ge": [[4.093, 9.755, 3.34], [8.017, 10.503, 6.942], [6.542, 11.459, 0.919], [8.435, 5.27, 6.697], [7.931, 12.326, 4.57], [2.676, 6.623, 0.516], [1.278, 11.867, 0.623], [6.082, 8.938, 0.544], [11.595, 3.345, 4.491], [0.554, 5.472, 12.051], [11.683, 0.985, 9.981], [10.06, 12.055, 11.387], [0.134, 5.225, 9.518], [0.034, 3.239, 0.9], [8.381, 8.252, 9.975], [5.174, 0.649, 2.259], [3.541, 4.455, 1.417], [12.239, 7.451, 4.618], [0.273, 11.477, 8.586], [11.29, 3.156, 8.658], [8.351, 2.615, 0.511], [5.211, 8.148, 9.27], [10.378, 1.944, 1.747], [2.688, 0.518, 2.327], [10.322, 5.632, 4.814], [2.387, 7.89, 2.709], [8.061, 8.702, 3.574], [4.033, 8.26, 11.561], [3.839, 4.534, 10.114]], "S": [[5.465, 4.769, 2.66], [5.708, 0.369, 4.427], [9.178, 3.486, 8.075], [4.587, 6.431, 6.161], [9.638, 2.135, 3.9], [3.013, 2.56, 9.031], [0.843, 8.89, 6.13], [4.545, 3.184, 12.201], [3.926, 9.338, 7.79], [9.686, 8.946, 6.856], [11.479, 7.214, 0.171], [9.02, 4.436, 11.682], [2.054, 12.164, 7.442], [5.851, 4.213, 8.897], [3.738, 3.034, 5.742], [6.912, 8.851, 5.726], [10.022, 10.029, 10.162], [4.016, 11.876, 10.717], [5.811, 0.433, 7.757], [11.101, 6.843, 8.969], [8.193, 8.117, 0.063], [1.818, 5.757, 8.085], [5.967, 8.049, 2.616], [6.706, 9.799, 9.701], [7.193, 3.699, 5.594], [1.098, 9.633, 9.859], [8.954, 5.924, 2.999], [8.16, 11.152, 2.53], [2.583, 11.768, 4.309], [11.256, 11.685, 4.976], [0.269, 8.943, 2.781], [1.641, 6.164, 4.065], [0.072, 2.698, 6.692]], "Sb": [[1.303, 1.719, 11.537], [1.801, 3.007, 2.891], [11.082, 11.699, 1.462], [7.566, 0.569, 11.224]]}}, "run_times": ["a learned potential's quench at 0.5 K/ps in LAMMPS, 4 melts to a run, 4 runs (400 atoms): 7,050 to 7,410 s each on 4 vCPUs (AMD EPYC).", "a learned potential's quench of 6 small cells in LAMMPS (78 atoms): 271 s on 4 vCPUs (AMD EPYC).", "r²SCAN-D3 relaxation, 6 runs (78 to 82 atoms): 110 to 239 s each on 16 vCPUs (AMD EPYC, Intel Xeon).", "r²SCAN-D3 single point, 6 runs (78 to 82 atoms): 8 to 22 s each on 16 vCPUs (AMD EPYC, Intel Xeon).", "HSE06 single point, 6 runs (78 to 82 atoms): 20 to 51 s each on 16 vCPUs (AMD EPYC, Intel Xeon)."]}